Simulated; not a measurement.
{"material": "P2₁/c HfO₂(10-1) on P-3m1 BaMg₂P₂(10-11)", "family": "junctions of semiconductors and insulators", "design": {"substrate": "BaMg2P2", "film": "HfO2", "fit": 1}, "method": "One abrupt interface between two stoichiometric slabs in vacuum, at 0 K, with the film strained to the substrate. Indices are on the axes of each space group's standard setting. Each crystal was relaxed beforehand in r²SCAN+rVV10 in VASP. The learned potential PET-MAD ranked its faces and endings, and with D3 chose the arrangement, and but for magnetic metals and some other magnets set the film's thinning and inner displacements and each slab's far face, which DFT holds as they are. r²SCAN+rVV10 in our DFT code (PAW, 480 eV, dipole correction) relaxed up to 6 Å on each side of the interface, and the same atoms of each slab alone, for up to three pairs of endings. The values are those of the pair with the highest work of separation less the cost of its two cuts, which is the potential's less what the bare slabs gain in DFT. Band edges are those of the unstrained bulk crystals in HSE06, plus any spin–orbit shift from r²SCAN in VASP, lined up by the atoms' potentials in each slab's middle, and followed to the interface along any field there.", "check_against_measurements": {"summary": "The valence offsets were compared with published measurements on 103 pairs, whatever face was measured, and the conduction offsets on 40, many of them derived from measured gaps. They were 0.91 and 0.93 eV off (root mean square). Half of the valence offsets were within 0.38 eV, but 19 missed by over 1 eV, and the worst by 3.9 eV. Sorted afterwards, those with a face that is said to be made neutral by a partly filled plane, or with a warning of a field, did no better than predicting no change, and those with a gap of over 6 eV were about 1.2 eV off. The work and the dipole are unchecked. About a fifth of the library was added after this comparison: most of its magnets, ordered alloys and semimetals, every crystal of over 24 atoms, and those with Pr, Nd or a noble gas.", "properties": {"valence offset": {"bar": "missed, with a mean error in a change of 0.92 eV, against a bar of 0.35 and 1.76 for predicting no change", "least_change_taken_as_resolved": "0.95 eV"}, "conduction offset": {"bar": "missed, with a mean error in a change of 0.70 eV, against a bar of 0.35 and 1.42 for predicting no change", "least_change_taken_as_resolved": "0.95 eV"}}}, "warnings": ["Nothing tests how far the two crystals would react in time, or whether this interface could be grown. Other faces, endings or oxygen contents can give very different values."], "caution": "Some of these results are doubtful; see the notes after them.", "substrate": {"formula": "BaMg2P2", "space_group": "P-3m1", "lattice_lengths_A": [4.35, 4.35, 7.578], "face": "(10-11)", "cells_in_the_ending": 1, "outer_planes_before_relaxing": "Mg, BaP at 0.9 Å, P at 1.2 Å, Mg at 2.0 Å", "on_the_relaxed_bare_face": "each element's outermost atom lies at a depth of 0.0 Å for Mg, 0.4 Å for P and 0.5 Å for Ba", "hse06_gap_eV": 1.76, "r2scan_rvv10_gap_without_spin_orbit_coupling_eV": 1.44, "spin_orbit_coupling_included": true, "bare_ionisation_energy_eV": 4.0, "bare_electron_affinity_eV": 2.24}, "film": {"formula": "HfO2", "space_group": "P2_1/c", "lattice_lengths_A": [5.093, 5.17, 5.267], "face": "(10-1)", "cells_in_the_ending": 1, "outer_planes_before_relaxing": "O, HfO at 0.7 Å, HfO at 1.1 Å, O₂ at 1.9 Å (the cut goes through a plane of O₂, and leaves it partly filled, with O)", "on_the_relaxed_bare_face": "each element's outermost atom lies at a depth of 0.0 Å for O and 0.9 Å for Hf", "note": "The lattice lengths are the unstrained crystal's, and the bare levels the strained film's.", "hse06_gap_eV": 5.67, "r2scan_rvv10_gap_without_spin_orbit_coupling_eV": 4.57, "spin_orbit_coupling_included": true, "bare_ionisation_energy_eV": 6.98, "bare_electron_affinity_eV": 1.32}, "fit": "2 cells of HfO₂(10-1) on 2 of BaMg₂P₂(10-11), with [1-11] along [1-210], in 73.6 Å² and 190 atoms; the film is strained by +3.4% and +2.7% in the plane and −3.3% along its normal", "values": {"valence_offset_eV": -2.92, "conduction_offset_eV": 0.99, "work_of_separation_J_per_m2": 1.14, "shortest_distance_across_A": 1.9, "interface_dipole_eV": 0.06, "alignment": "straddling (type I), with the lower conduction edge in BaMg₂P₂ and the higher valence edge in BaMg₂P₂"}, "standard_errors": {}, "definitions": {"valence_offset_eV": "The film's valence edge less the substrate's.", "conduction_offset_eV": "The film's conduction edge less the substrate's.", "work_of_separation_J_per_m2": "The energy to part the interface into two relaxed slabs, with the film still strained.", "shortest_distance_across_A": "The shortest distance between an atom of the substrate and one of the film.", "interface_dipole_eV": "How far joining raises the film's levels against the substrate's, from where a common vacuum level puts them."}, "search": ["the learned potential PET-MAD, with D3's dispersion, relaxed 32 placings, and has a work of separation of 1.17 J/m² for this one", "BaMg₂P₂ ends, before relaxing and in one cell of its face, in Mg, BaP at 0.9 Å, P at 1.2 Å, Mg at 2.0 Å", "HfO₂ ends, before relaxing and in one cell of its face, in O, HfO at 0.7 Å, HfO at 1.1 Å, O₂ at 1.9 Å (the cut goes through a plane of O₂, and leaves it partly filled, with O)"], "other_endings": [], "bonding": "shortest distance across 1.90 Å (O–Mg, the film's atom first); contacts within 1.17 times their covalent radii and 0.7 Å of both atoms' shortest: O–Mg 4.1 per nm² at 1.90–2.13 Å, O–Ba 2.7 per nm² at 2.47–2.93 Å, Hf–P 4.1 per nm² at 2.65–3.30 Å, Hf–Ba 1.4 per nm² at 3.43 Å", "structure": {"cell_A": [[-8.7, 0.0, 0.0], [-2.175, -8.463, 0.0], [0.0, 0.0, 56.0]], "symbols": "Mg P Ba P Mg Mg P Ba P Mg Mg P Ba P Mg Mg P Ba P Mg Mg P Ba P Mg Mg P Ba P Mg Mg P Ba P Mg Mg P Ba P Mg Mg P Ba P Mg Mg P Ba P Mg Mg P Ba P Mg Mg P Ba P Mg Mg P Ba P Mg Mg P Ba P Mg O Hf O O Hf O O Hf O O Hf O O Hf O O Hf O O Hf O O Hf O O Hf O O Hf O O Hf O O Hf O O Hf O O Hf O O Hf O O Hf O O Hf O O Hf O O Hf O O Hf O O Hf O O Hf O O Hf O O Hf O O Hf O O Hf O O Hf O O Hf O O Hf O O Hf O O Hf O O Hf O O Hf O O Hf O O Hf O O Hf O O Hf O O Hf O O Hf O O Hf O", "substrate_atoms": 70, "positions_from_the_learned_potential_A": [[-6.52, -5.28, 7.22], [-4.35, -4.05, 7.61], [-6.52, -1.57, 7.72], [-6.52, -7.64, 8.06], [-4.35, -6.47, 8.89], [-4.35, -3.61, 10.2], [-6.53, -2.36, 10.96], [-6.53, -8.39, 11.21], [-4.35, -5.94, 11.42], [-6.52, -4.71, 12.17], [-6.52, -1.92, 13.59], [-4.35, -0.69, 14.37], [-4.35, -6.71, 14.56], [-6.52, -4.27, 14.75], [-4.35, -3.03, 15.54], [-4.35, -0.25, 16.96], [-4.35, -7.47, 17.75], [-6.52, -5.03, 17.94], [-4.35, -2.59, 18.13], [-6.52, -1.35, 18.91], [-4.35, -7.03, 20.33], [-6.52, -5.79, 21.12], [-4.35, -3.35, 21.31], [-6.52, -0.91, 21.5], [-6.52, -8.14, 22.29], [-6.52, -5.36, 23.71], [-4.34, -4.13, 24.43], [-6.51, -1.71, 24.72], [-6.54, -7.7, 24.89], [-4.31, -6.53, 25.58], [-4.24, -3.72, 26.98], [-6.46, -2.56, 27.91], [-4.54, -0.03, 28.29], [-4.2, -6.18, 28.03], [-6.39, -5.03, 28.3], [-2.17, -5.28, 7.22], [-8.7, -4.05, 7.61], [-2.17, -1.57, 7.72], [-2.17, -7.64, 8.06], [-8.7, -6.47, 8.89], [-8.7, -3.61, 10.2], [-2.18, -2.36, 10.96], [-2.18, -8.39, 11.21], [-8.7, -5.94, 11.42], [-2.17, -4.71, 12.17], [-2.17, -1.92, 13.59], [-8.7, -0.69, 14.37], [-8.7, -6.71, 14.56], [-2.17, -4.27, 14.75], [-8.7, -3.03, 15.54], [-8.7, -0.25, 16.96], [-8.7, -7.47, 17.75], [-2.17, -5.03, 17.94], [-8.7, -2.59, 18.13], [-2.17, -1.35, 18.91], [-8.7, -7.03, 20.33], [-2.17, -5.79, 21.12], [-8.7, -3.35, 21.31], [-2.17, -0.91, 21.5], [-2.17, -8.14, 22.29], [-2.17, -5.36, 23.71], [-8.73, -4.09, 24.53], [-2.2, -1.66, 24.73], [-2.14, -7.72, 24.8], [-8.7, -6.45, 25.62], [-8.81, -3.61, 27.19], [-2.32, -2.41, 28.04], [-8.59, -0.07, 27.94], [-8.75, -5.97, 28.16], [-2.6, -4.71, 29.33], [-7.51, -8.22, 48.78], [-9.17, -3.09, 47.92], [-6.99, -2.78, 48.23], [-5.51, -5.24, 47.93], [-3.39, -5.09, 47.77], [-1.5, -2.98, 46.29], [-8.22, -4.74, 47.23], [-6.29, -3.84, 46.54], [-5.38, -1.72, 46.38], [-4.09, -3.91, 46.22], [-3.25, -1.89, 45.83], [-6.85, -5.11, 45.04], [-7.55, -2.48, 45.4], [-6.32, -0.91, 44.52], [-4.07, -0.54, 44.42], [-2.79, -3.03, 44.1], [-5.98, -6.8, 44.17], [-4.76, -5.12, 43.41], [-5.47, -2.29, 43.3], [-3.52, -1.58, 42.64], [-8.01, -3.72, 42.51], [-6.84, -6.06, 42.29], [-5.89, -3.97, 42.16], [-3.93, -3.25, 41.51], [-4.65, -0.42, 41.39], [-8.91, -2.93, 40.74], [-6.66, -2.53, 40.6], [-5.36, -5.04, 40.38], [-3.11, -4.64, 40.25], [-1.93, -2.92, 39.59], [-8.08, -4.32, 39.48], [-6.13, -3.61, 38.83], [-5.18, -1.52, 38.7], [-4.01, -3.86, 38.47], [-3.06, -1.76, 38.34], [-6.54, -5.28, 37.69], [-7.26, -2.45, 37.57], [-6.08, -0.73, 36.92], [-3.83, -0.33, 36.79], [-2.53, -2.84, 36.56], [-5.72, -6.67, 36.43], [-4.54, -4.95, 35.77], [-5.26, -2.12, 35.66], [-3.29, -1.4, 35.01], [-7.76, -3.53, 34.83], [-6.61, -5.87, 34.64], [-5.63, -3.78, 34.52], [-3.7, -3.1, 33.88], [-4.38, -0.25, 33.69], [-8.65, -2.74, 33.09], [-6.42, -2.34, 32.84], [-5.16, -4.79, 32.68], [-2.88, -4.45, 32.57], [-7.19, -6.89, 31.99], [-8.02, -3.89, 31.57], [-5.78, -3.43, 31.11], [-4.8, -1.31, 30.94], [-3.74, -3.68, 30.78], [-2.69, -1.58, 30.72], [-6.4, -5.1, 30.21], [-2.07, -3.98, 48.78], [-5.91, -7.32, 47.92], [-3.72, -7.01, 48.23], [-8.77, -1.01, 47.93], [-6.65, -0.86, 47.77], [-6.94, -7.21, 46.29], [-2.78, -0.51, 47.23], [-3.03, -8.08, 46.54], [-2.12, -5.96, 46.38], [-9.53, -8.14, 46.22], [-8.68, -6.12, 45.83], [-1.41, -0.88, 45.04], [-4.29, -6.71, 45.4], [-3.06, -5.14, 44.52], [-9.51, -4.78, 44.42], [-8.23, -7.26, 44.1], [-9.24, -2.57, 44.17], [-8.02, -0.89, 43.41], [-2.21, -6.52, 43.3], [-8.96, -5.81, 42.64], [-4.74, -7.95, 42.51], [-1.4, -1.82, 42.29], [-2.63, -8.2, 42.16], [-9.37, -7.48, 41.51], [-1.39, -4.65, 41.39], [-5.65, -7.16, 40.74], [-3.4, -6.76, 40.6], [-8.62, -0.81, 40.38], [-6.37, -0.41, 40.25], [-7.37, -7.15, 39.59], [-2.65, -0.09, 39.48], [-2.87, -7.84, 38.83], [-1.92, -5.75, 38.7], [-9.45, -8.09, 38.47], [-8.5, -6.0, 38.34], [-1.11, -1.05, 37.69], [-4.0, -6.68, 37.57], [-2.82, -4.96, 36.92], [-9.27, -4.56, 36.79], [-7.97, -7.07, 36.56], [-8.98, -2.44, 36.43], [-7.8, -0.72, 35.77], [-1.99, -6.35, 35.66], [-8.73, -5.67, 34.99], [-4.52, -7.78, 34.87], [-1.17, -1.65, 34.65], [-2.38, -8.02, 34.56], [-9.14, -7.35, 33.85], [-9.8, -4.52, 33.65], [-5.43, -6.96, 33.1], [-3.21, -6.54, 33.01], [-8.43, -0.6, 32.73], [-6.05, -0.23, 32.45], [-1.75, -2.66, 32.03], [-4.69, -8.2, 31.69], [-2.54, -7.67, 31.34], [-1.82, -5.58, 30.98], [-9.23, -7.81, 30.84], [-8.31, -5.77, 30.77], [-0.93, -0.64, 30.1]], "relaxed_positions_A": [[-6.52, -5.28, 7.22], [-4.35, -4.05, 7.61], [-6.52, -1.57, 7.72], [-6.52, -7.64, 8.06], [-4.35, -6.47, 8.89], [-4.35, -3.61, 10.2], [-6.53, -2.36, 10.96], [-6.53, -8.39, 11.21], [-4.35, -5.94, 11.42], [-6.52, -4.71, 12.17], [-6.52, -1.92, 13.59], [-4.35, -0.69, 14.37], [-4.35, -6.71, 14.56], [-6.52, -4.27, 14.75], [-4.35, -3.03, 15.54], [-4.35, -0.25, 16.96], [-4.35, -7.47, 17.75], [-6.52, -5.03, 17.94], [-4.35, -2.59, 18.13], [-6.52, -1.35, 18.91], [-4.35, -7.03, 20.33], [-6.52, -5.79, 21.12], [-4.35, -3.35, 21.31], [-6.52, -0.91, 21.5], [-6.52, -8.14, 22.29], [-6.52, -5.36, 23.71], [-4.34, -4.12, 24.45], [-6.51, -1.7, 24.72], [-6.54, -7.71, 24.91], [-4.31, -6.52, 25.59], [-4.25, -3.71, 27.0], [-6.47, -2.56, 27.98], [-4.57, -0.01, 28.34], [-4.22, -6.18, 28.06], [-6.41, -5.05, 28.31], [-2.17, -5.28, 7.22], [-8.7, -4.05, 7.61], [-2.17, -1.57, 7.72], [-2.17, -7.64, 8.06], [-8.7, -6.47, 8.89], [-8.7, -3.61, 10.2], [-2.18, -2.36, 10.96], [-2.18, -8.39, 11.21], [-8.7, -5.94, 11.42], [-2.17, -4.71, 12.17], [-2.17, -1.92, 13.59], [-8.7, -0.69, 14.37], [-8.7, -6.71, 14.56], [-2.17, -4.27, 14.75], [-8.7, -3.03, 15.54], [-8.7, -0.25, 16.96], [-8.7, -7.47, 17.75], [-2.17, -5.03, 17.94], [-8.7, -2.59, 18.13], [-2.17, -1.35, 18.91], [-8.7, -7.03, 20.33], [-2.17, -5.79, 21.12], [-8.7, -3.35, 21.31], [-2.17, -0.91, 21.5], [-2.17, -8.14, 22.29], [-2.17, -5.36, 23.71], [-8.73, -4.08, 24.55], [-2.2, -1.65, 24.72], [-2.14, -7.73, 24.81], [-8.7, -6.45, 25.61], [-8.82, -3.61, 27.21], [-2.32, -2.4, 28.06], [-8.6, -0.07, 27.95], [-8.77, -5.97, 28.18], [-2.6, -4.7, 29.33], [-7.51, -8.21, 48.78], [-9.17, -3.08, 47.92], [-6.98, -2.78, 48.23], [-5.5, -5.23, 47.94], [-3.38, -5.08, 47.77], [-1.5, -2.97, 46.29], [-8.21, -4.73, 47.23], [-6.29, -3.84, 46.54], [-5.38, -1.72, 46.38], [-4.09, -3.9, 46.22], [-3.24, -1.88, 45.83], [-6.84, -5.1, 45.04], [-7.55, -2.47, 45.4], [-6.32, -0.91, 44.52], [-4.07, -0.54, 44.42], [-2.79, -3.03, 44.1], [-5.97, -6.79, 44.18], [-4.75, -5.12, 43.41], [-5.47, -2.28, 43.3], [-3.52, -1.57, 42.64], [-8.0, -3.71, 42.51], [-6.84, -6.05, 42.29], [-5.89, -3.96, 42.16], [-3.93, -3.25, 41.51], [-4.65, -0.41, 41.39], [-8.91, -2.93, 40.74], [-6.66, -2.53, 40.6], [-5.35, -5.04, 40.38], [-3.1, -4.63, 40.25], [-1.93, -2.92, 39.59], [-8.08, -4.31, 39.48], [-6.13, -3.6, 38.83], [-5.18, -1.51, 38.7], [-4.01, -3.85, 38.47], [-3.06, -1.76, 38.34], [-6.54, -5.28, 37.69], [-7.26, -2.45, 37.57], [-6.08, -0.73, 36.92], [-3.83, -0.33, 36.79], [-2.52, -2.83, 36.57], [-5.71, -6.66, 36.43], [-4.54, -4.95, 35.77], [-5.25, -2.11, 35.66], [-3.29, -1.38, 35.0], [-7.76, -3.51, 34.84], [-6.61, -5.86, 34.65], [-5.63, -3.77, 34.51], [-3.7, -3.07, 33.88], [-4.39, -0.24, 33.71], [-8.65, -2.72, 33.1], [-6.42, -2.33, 32.85], [-5.15, -4.8, 32.68], [-2.88, -4.44, 32.56], [-7.16, -6.89, 32.0], [-8.01, -3.9, 31.62], [-5.79, -3.42, 31.09], [-4.81, -1.29, 30.96], [-3.74, -3.65, 30.8], [-2.68, -1.58, 30.73], [-6.42, -5.09, 30.21], [-2.07, -3.98, 48.78], [-5.91, -7.31, 47.92], [-3.72, -7.01, 48.23], [-8.77, -1.0, 47.94], [-6.65, -0.85, 47.77], [-6.93, -7.21, 46.29], [-2.78, -0.5, 47.23], [-3.03, -8.07, 46.54], [-2.11, -5.95, 46.38], [-9.53, -8.14, 46.22], [-8.68, -6.12, 45.83], [-1.41, -0.87, 45.04], [-4.29, -6.7, 45.4], [-3.05, -5.14, 44.52], [-9.51, -4.77, 44.42], [-8.23, -7.26, 44.1], [-9.24, -2.56, 44.18], [-8.02, -0.88, 43.41], [-2.21, -6.51, 43.3], [-8.96, -5.8, 42.64], [-4.74, -7.94, 42.51], [-1.4, -1.82, 42.29], [-2.62, -8.19, 42.16], [-9.37, -7.48, 41.51], [-1.39, -4.65, 41.39], [-5.65, -7.16, 40.74], [-3.4, -6.76, 40.6], [-8.62, -0.8, 40.38], [-6.37, -0.4, 40.25], [-7.36, -7.15, 39.59], [-2.64, -0.08, 39.48], [-2.87, -7.83, 38.83], [-1.91, -5.74, 38.7], [-9.45, -8.08, 38.47], [-8.5, -5.99, 38.34], [-1.1, -1.05, 37.69], [-4.0, -6.68, 37.57], [-2.82, -4.96, 36.92], [-9.27, -4.56, 36.79], [-7.96, -7.07, 36.57], [-8.98, -2.43, 36.43], [-7.8, -0.72, 35.77], [-1.99, -6.35, 35.66], [-8.74, -5.66, 34.98], [-4.52, -7.76, 34.88], [-1.18, -1.63, 34.66], [-2.38, -8.01, 34.56], [-9.14, -7.32, 33.85], [-9.81, -4.5, 33.68], [-5.42, -6.94, 33.1], [-3.2, -6.53, 33.02], [-8.42, -0.6, 32.74], [-6.04, -0.23, 32.44], [-1.73, -2.66, 32.04], [-4.67, -8.21, 31.73], [-2.53, -7.66, 31.35], [-1.81, -5.56, 31.0], [-9.22, -7.79, 30.85], [-8.31, -5.76, 30.78], [-0.92, -0.64, 30.13]], "largest_force_eV_per_A": 0.011}, "notes_on_the_results": {"warnings": ["HfO₂'s bare levels, and so the dipole, are those of its partly filled plane, and may be far from a real surface's. So may the line-up, where the crystals hardly bond."]}, "run_times": ["structure search with the learned potential PET-MAD and D3 (190 atoms): 537 s on 16 vCPUs (AMD EPYC).", "r²SCAN+rVV10 potentials and edges of a bulk crystal in our DFT code, 2 runs (5 to 12 atoms): 4 to 13 s each on 16 vCPUs (AMD EPYC).", "HSE06 band edges of a bulk crystal in our DFT code, 2 runs (5 to 12 atoms): 8 to 9 s each on 16 vCPUs (AMD EPYC).", "r²SCAN+rVV10 relaxation of a slab in our DFT code, 3 runs (70 to 190 atoms): 21 to 710 s each on 16 vCPUs (AMD EPYC, Intel Xeon).", "r²SCAN+rVV10 single point of a slab in our DFT code, 3 runs (70 to 190 atoms): 72 to 468 s each on 16 vCPUs (AMD EPYC)."]}